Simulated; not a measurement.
{"what": "One Ar atom of 50 eV hits Si(111), with one H on each top Si atom, after 5.2 exchanges per nm² of H for Cl, along the normal, as an ion from a plasma would", "aimed_at": "a point 0.1 Å from the highest Si atom", "series": "Other records change one of the energy, the projectile, the angle, the aim and the surface.", "method": "Born–Oppenheimer dynamics on r²SCAN forces from plane-wave PAW DFT in VASP, at a cutoff of 400 eV, with the PAW files Si_GW, H_GW, Cl_h and Ar_GW, one k-point off Γ, Gaussian smearing of 0.08 eV and no dipole correction. Our script moved the atoms by velocity Verlet, with a varying time step. The slab was relaxed in r²SCAN, to forces of 0.03 eV/Å, and starts at rest, with no thermal or zero-point motion. The Ar arrives as a neutral atom with 50 eV far from the surface, and stands for an ion that has been neutralised on its way in. The atoms at the slab's back are on weak springs, with friction and a mass of at least 16 daltons, so that they take up the shock as a deep solid would. Atoms over 4.3 Å to the side of the first contact have a weaker friction, which takes up what would have spread sideways, unless the projectile has touched them or they're off their sites. Spin-polarised states are tried as atoms come loose. They're also tried every 70 steps while a bond is broken. Up to 32 more trials come every four steps while a recoil of B, C, N, O, S, Se, Mo or W that has been torn from its bonds has no moment, or has come back with a high spin (when a lower one is tried), and up to 20 of them every ten steps while a bond is broken and there's no spin. A torn recoil counts as loose. If a trial's state is lower, and the atom or group that gains the moment is loose, that gets the difference back as motion, having been pulled back by too high a state. Otherwise the difference is lost. Whatever comes clear of the slab is taken out of the cell, and its energy is corrected for the rest of its way by calculating it and the slab apart. The run ends 60 fs after the last atom had 1 eV or was on its way out, or at a limit of time or steps. It goes on for up to 510 fs after the hardest collision while a halogen, or a projectile heavier than He, is driven in and most of the energy is potential, since it may then rebound. If a bond has changed, an atom other than H is over 2 Å from its place, or the slab has gained or lost an atom, it's then relaxed with its back held, which is a sudden quench. Any fall to another spin state that VASP made by itself, between trials, counts in the total's error.", "surface": "The slab was cut from the bulk crystal, with 3 bilayers and an H-capped back. The lowest bilayer and its H are held. The modified layer is the lowest of 8,326 structures that a search on learned potentials tried, of which r²SCAN+rVV10 in our DFT code relaxed and ranked the best. It needn't be the form that a plasma leaves. For this impact it was thickened by 3.1 Å of its crystal. The cell is Si₇₂Cl₆H₁₂, over 115 Å², and 13.7 Å thick. Here only 27 atoms count as its back, and the rest are free. Before the impact, as judged by distance, 6 of the cell's 6 Cl atoms are already bonded to the host (as 6 SiCl).", "known_errors": "This is one trajectory, and no yield or mean. The first collision changes smoothly with the aim and the energy, but what leaves and what damage stays can change wholly with a shift of a few tenths of an Å, as a real surface's vibrations would bring. The surface is undamaged, where one under a plasma is soon disordered. The electrons stay in their ground state, so an ion's neutralisation energy and any heating of the electrons are left out. Along the part of its path that lies no more than 1 Å outside the slab, Lindhard and Scharff's formula puts the projectile's loss to them at 1.7 eV (3% of its energy), which is only a rough guide for so slow an atom. The usual cells' sizes and frictions were tested with the learned potential NEP89 and a ZBL repulsion, on 780 impacts of Ar at 25 to 75 eV on 13 surfaces, against cells of about 800 to 1,500 atoms, which for the amorphous ones were wider but no deeper. The projectile's fate was the same in 97%, and the energy that it kept differed by a mean 0.4% of the impact's. Where either cell lost an atom off its top, both lost as many in about 70%. The counts of broken bonds differed by 28% of their mean. This sort of impact hasn't been checked against measurements.", "depths": "Depths count down from the host's top, which is the highest atom of its own elements in the slab at rest, outside any loose molecule, and are negative above that. Bonds are judged by distance.", "first_atoms_near_the_line_of_flight_in_r²SCAN": [{"atom": "H", "depth_Å": -1.49, "off_the_line_by_Å": 0.1, "bonded_to": "1 Si", "its_shortest_bond_Å": 1.49, "Bader_charge_e": -0.59}, {"atom": "Si", "depth_Å": 0.0, "off_the_line_by_Å": 0.1, "bonded_to": "3 Si and 1 H", "its_shortest_bond_Å": 1.49, "Bader_charge_e": 0.72}, {"atom": "Si", "depth_Å": 7.07, "off_the_line_by_Å": 0.1, "bonded_to": "4 Si", "its_shortest_bond_Å": 2.35}, {"atom": "Si", "depth_Å": 9.42, "off_the_line_by_Å": 0.1, "bonded_to": "4 Si", "its_shortest_bond_Å": 2.35}], "outcome_in_r²SCAN": "The Ar is reflected, and keeps 2.19 eV (4.4% of its energy). Knocked off the top: H. Once relaxed, atoms of the slab that have moved by over 1 Å: 2 Si (the deepest began 7.1 Å beneath the host's top), of which 1 took a like atom's place. The furthest move is 7.01 Å. Bonds between its remaining atoms that are broken: 4 Si–Si. New ones: 9 Si–Si (2.34 to 2.69 Å).", "the_trajectory_in_r²SCAN": {"fs": 454, "steps": 322, "the_projectile's_greatest_depth_Å": 1.4, "its_closest_approaches_Å": {"H": 1.11, "Si": 1.62}, "falls_to_a_lower_electronic_state": ["0.18 eV at 29 fs"], "what_came_clear": [{"what": "H", "through": "the top", "clear_after_fs": 43, "from_depths_Å": [-1.5], "kinetic_energy_far_away_eV": 11.48, "degrees_from_the_normal": 45, "cost_of_the_rest_of_its_way_when_taken_out_eV": 0.01}, {"what": "Ar", "through": "the top", "clear_after_fs": 395, "kinetic_energy_far_away_eV": 2.19, "degrees_from_the_normal": 6, "turned_by_degrees": 174, "cost_of_the_rest_of_its_way_when_taken_out_eV": 0.02}], "greatest_kinetic_energy_of_one_of_the_slab's_atoms_eV": {"Si": {"in_the_trajectory": 22.11, "from_a_head-on_collision_of_two_free_atoms": 48.48}, "Cl": {"in_the_trajectory": 0.22, "from_a_head-on_collision_of_two_free_atoms": 49.82}, "H": {"in_the_trajectory": 13.82, "from_a_head-on_collision_of_two_free_atoms": 4.8}}, "where_the_energy_is_at_the_end_eV": {"the_motion_of_all_that_left": 13.67, "the_motion_of_all_that_stayed": 2.8, "potential_energy": 12.02, "taken_up_by_friction": 21.02, "lost_in_changes_of_electronic_state": 0.18, "lost_by_the_total's_error": 0.32}, "some_steps": {"columns": ["fs", "the projectile's depth, Å", "its kinetic energy, eV", "its nearest atom, Å", "the slab's kinetic energy, eV", "the potential energy, eV"], "rows": [[0.8, -4.44, 50.02, "H 2.96", 0.0, -0.02], [5.0, -3.79, 49.92, "H 2.31", 0.0, 0.08], [9.2, -3.15, 48.95, "H 1.73", 0.04, 1.0], [13.4, -2.51, 44.17, "H 1.31", 0.42, 5.37], [17.3, -1.98, 32.85, "H 1.12", 4.61, 12.64], [18.2, -1.86, 30.11, "H 1.21", 9.16, 10.8], [23.6, -1.26, 22.26, "Si 1.69", 18.88, 8.89], [31.0, -0.65, 8.0, "Si 1.74", 29.97, 11.84], [148.6, 1.39, 0.18, "Si 2.77", 4.39, 18.18], [249.8, -0.15, 1.61, "Si 2.86", 3.03, 14.8], [311.4, -2.03, 2.21, "Cl 3.49", 2.76, 13.47], [390.6, -4.6, 2.21, "Cl 4.02", 2.54, 12.94], [432.4, null, null, null, 2.94, 12.16]]}}, "the_hardest_collision": {"about": "The step with the greatest force on the projectile, before anything had left. Its potential energy counts from the slab at rest and the projectile far away, and is a single point in each method on r²SCAN's structures. ", "fs": 17.3, "depth_Å": -1.98, "nearest_atom": "H", "distance_Å": 1.12, "r²SCAN_force_eV_per_Å": 28.1, "the_projectile's_kinetic_energy_eV": 32.85, "potential_energy_eV": {"r²SCAN": 12.64, "r²SCAN+rVV10": 12.5, "PBEsol": 12.08, "RPBE": 12.86}, "the_methods'_spread": "0.78 eV, which is 2% of the impact's energy"}, "afterwards": {"about": "The slab was relaxed in r²SCAN to forces of 0.06 eV/Å, which can leave a few tenths of an eV of strain. The lasting energy is that of this slab, and of each atom or group that was taken out, relaxed and at rest, over the untouched slab's and the free projectile's. The other methods' are single points on r²SCAN's structures. One k-point couples the damage to its periodic images, so each method's value includes +0.30 eV, by which a shifted 2×2 mesh changes r²SCAN's on the same structures.", "lasting_energy_eV (negative is downhill)": {"r²SCAN": 10.04, "r²SCAN+rVV10": 9.98, "PBEsol": 8.71, "RPBE": 9.03}, "methods_on_its_sign": "they agree", "starting_places_with_no_like_atom_within_1_Å": "1 Si and 1 H", "net_moment_before_and_after_μB": [0.0, 1.0], "the_furthest_moves_of_over_1_Å": ["Si from -0.10 -0.03 0.00 to -0.20 -0.18 -7.01", "Si from -0.09 -0.03 -7.07 to 1.57 1.24 -7.71"]}, "starting_structure": {"about": "36 atoms at and beneath the first contact, relaxed in r²SCAN. All places are in Cartesian Å, with x and y from the aim, and z from the host's top. The line of flight crosses x = y = 0 at z = 0.00.", "cell": [[-5.766, 9.986, 0.0], [-5.766, -9.986, 0.0], [0.0, 0.0, 27.7]], "r²SCAN_gap_on_these_k-points_eV": 1.69, "atoms": ["Cl 3.75 -0.03 2.02", "Cl 1.83 3.30 2.02", "Cl 1.83 -3.36 2.02", "Cl -2.02 3.30 2.02", "Cl -2.02 -3.36 2.02", "Cl -3.94 -0.03 2.02", "H -0.10 -0.03 1.49", "Si -0.10 -0.03 0.00", "Si 5.67 3.30 0.00", "Si 3.75 -0.03 -0.05", "Si 1.83 3.29 -0.05", "Si 1.83 -3.36 -0.05", "Si -2.02 3.29 -0.05", "Si -2.02 -3.36 -0.05", "Si -3.94 -0.03 -0.05", "Si 1.82 1.07 -0.80", "Si -0.09 -2.24 -0.80", "Si -2.01 1.07 -0.80", "Si 3.76 -2.26 -0.80", "Si -0.09 4.42 -0.80", "Si -3.95 -2.26 -0.80", "Si 5.67 1.09 -0.80", "Si 3.76 4.40 -0.80", "Si 1.82 -5.59 -0.80", "Si 1.83 1.07 -3.15", "Si -0.09 -2.25 -3.15", "Si -2.02 1.08 -3.15", "Si 3.75 -2.25 -3.15", "Si -0.10 4.41 -3.15", "Si -3.94 -2.25 -3.15", "Si 1.83 -1.14 -3.94", "Si -0.09 2.19 -3.94", "Si -2.02 -1.14 -3.94", "Si 3.75 2.19 -3.94", "Si -0.09 -4.47 -3.94", "Si -3.94 2.19 -3.94"]}, "run_times": ["r²SCAN relaxation in VASP (90 atoms): 282 s on 32 vCPUs (AMD EPYC).", "single points of a free atom or molecule in VASP, in several spin states (r²SCAN), 2 runs (1 atoms): 30 to 32 s each on 16 vCPUs (AMD EPYC).", "a leg of a r²SCAN trajectory in VASP, 3 runs (91 atoms): 6,416 to 7,544 s each on 32 vCPUs (AMD EPYC, Intel Xeon).", "r²SCAN relaxation in VASP, after an impact (89 atoms): 1,813 s on 32 vCPUs (AMD EPYC).", "single points in VASP (r²SCAN, r²SCAN+rVV10, PBEsol, RPBE), 3 runs (89 to 91 atoms): 202 to 410 s each on 32 vCPUs (AMD EPYC).", "single points of a free atom or molecule in VASP, in several spin states (r²SCAN, r²SCAN+rVV10, PBEsol, RPBE), 2 runs (1 atoms): 54 to 65 s each on 16 vCPUs (AMD EPYC).", "single point in VASP (r²SCAN), 2 runs (89 to 90 atoms): 126 to 861 s each on 32 vCPUs (AMD EPYC).", "r²SCAN single point in VASP, with Bader's charges by critic2 (90 atoms): 120 s on 32 vCPUs (Intel Xeon)."]}